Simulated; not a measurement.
{"formula": "V3AlC", "space_group": "Cmcm", "property": "phonon-limited electrical resistivity", "method": {"name": "An attempt at harmonic phonons and their coupling to the electrons by linear response in r²SCAN, without spin–orbit coupling, and then at the Boltzmann equation, whose result our own script scales to the converged plasma energy", "program": "dft", "known_error": "In our tests it gave 0.35 to 1.6 times the measured resistivities of 37 compounds, and typically 0.85 times."}, "notes": ["Spin fluctuations are left out, and if they are strong here they would add to the resistivity."], "caution": "Some of these results are doubtful; see the notes after them.", "structure": {"cell": {"a": 2.92, "b": 10.242, "c": 8.147}, "sites": [["V", "4c", 0, 0.0357, 0.25], ["V", "8f", 0, 0.3701, 0.0285], ["Al", "4c", 0, 0.7511, 0.25], ["C", "4a", 0, 0, 0]], "relaxed_in": "r²SCAN", "starting_structure": "a guess, made by putting other elements into a known structure and scaling its cell"}, "values": {"resistivity_300K_microohm_cm": null}, "ground_state": {"method": "r²SCAN", "program": "dft", "energy_above_hull_meV_per_atom": 68, "magnetic_order": "antiferromagnetic"}, "notes_on_the_results": {"notes": ["No value is given. The ground state has moments, which a run in PBEsol didn't keep, and this calculation is of the crystal without them.", "The run's numbers follow all the same. They may be far off.", "The DFT code relaxed the crystal again in r²SCAN, where its volume is 0.3% smaller. Linear response gave its harmonic phonons and their coupling to the electrons, on a mesh that stands for a supercell 12 Å wide. The electrons' smearing of 0.4 eV, with which the phonons were calculated, can hide a weak charge-density wave. For the sums over the Fermi surface, the phonons and their coupling were interpolated onto a much denser mesh.", "By the Boltzmann equation, phonons give a perfect crystal 55.2 μΩ cm at 300 K, as the inverse of its mean conductivity. It is 44.6 along a, 77.8 along b and 52.5 along c.", "Carriers, in r²SCAN: a plasma energy of 3.18 eV, 0.69 states per eV per atom at the Fermi level, and a root mean square speed of 0.26 × 10⁶ m/s. The plasma energy is a root mean square over directions. It is 3.49 along a, 2.58 along b and 3.40 along c. The density of states is averaged over much less than 0.1 eV, and a mean over that range differs from it.", "Scattering: λ = 0.54, and λ_tr = 0.58 with each collision counted by how much it turns the current. Half of λ_tr comes from phonons under 23.3 meV. The lifetime, by Drude's formula, is 8.76 fs.", "In μΩ cm, the resistivity is 1207 λ_tr over the square of the plasma energy in eV, times 0.90 for how fully 300 K excites the phonons, and times 0.89 for the rest: the current favours the states that scatter least, and the bands change within kT of the Fermi level. With only the temperature and the phonons' excitation changed, as in Ziman's formula, it rises by 0.394% per K at 300 K, and falls to 6.36 μΩ cm at 77 K, where that formula errs high. Half of the resistivity at 77 K comes from phonons under 17.7 meV.", "The mean free path, weighted by the current, is 3.44 nm. A square wire 8 nm wide along a, the best of three directions at right angles, would have 55.7 μΩ cm, if its walls scatter every electron diffusely. Wires in other directions may differ: in our two tests on cubic metals, they gave up to 7% more in NiAl, and about twice as much in ReO₃.", "By Drude's formula, the resistivity is scaled from the plasma energy on the Fermi surface's mesh to the converged one. The mean free path isn't scaled, and its change with the mesh isn't given. With an eighth of the points on the mesh for the Fermi surface, the resistivity comes out 1% lower, and the wire's differs by 1%. The full mesh's density of states is within 3% of the converged one. The phonons' own mesh wasn't refined. At q = (0, 0, 0.5), q = (0, 1, 0.5) and q = (0.5, 0.5, 0) in the reciprocal axes of the cell that is given, where a distortion would double the primitive cell, the phonons are merely interpolated, so an instability there could be missed.", "The remaining notes are on the crystal's structure and ground state.", "Only some starts reach its moments, and DFT often gives such a metal moments that the real one lacks, so this one's may not be real."]}, "run_times": {"this_property": ["r²SCAN single point, 2 runs (10 atoms): 14 s (96 k-points) and 32 s (800 k-points) on 4 vCPUs (Intel Xeon).", "r²SCAN relaxation (10 atoms, 432 k-points, 6 steps): 13 s on 16 vCPUs (Intel Xeon).", "r²SCAN DFPT electron–phonon coupling with its ground state, Boltzmann resistivity and Eliashberg equations (10 atoms, 324 k-points, 12-point q-mesh, 6,144-point fine k- and q-mesh): 3.8 h on 60 vCPUs (Intel Xeon).", "Together these used 229 vCPU-hours."]}}